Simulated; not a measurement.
{"property": "segregation of a dopant, solute or vacancy to a planar fault", "host": "GaAs", "host_structure": "zinc-blende", "fault": "extrinsic stacking fault on (1 1 1)", "guest": "Ca on a site of Ga, at a charge of −1", "series": ["Guests on sites of Ga at the extrinsic stacking fault on (1 1 1) in zinc-blende GaAs"], "definition": "A segregation energy is that of the cell with the guest at a site, less that with it at the reference, 11.1 Å from the fault's middle. A negative one means that the fault binds the guest. The cell has a uniform background of opposite charge, and no free carriers. The record is for this charge alone, which needn't be the stable one. The fault is polar: in r²SCAN an electron's potential energy steps by +0.003 eV across it, as the height rises towards the cation face. So a negative guest lies 0.003 eV higher anywhere above the fault, until free carriers screen the step. Its energies are shifted to count from the crystal on the other side, with the repeated cell's own field taken out. Every method takes r²SCAN's step, so they agree more than they otherwise would. ", "method": "r²SCAN in VASP 6.6.1, with plane waves and PAW, in a fixed periodic cell of 168 sites, in which the faults lie 23 Å apart and the guest 13.9 Å from its images. The learned potential PET-MAD, which knows no charge, relaxed 24 starts, with the guest or its neighbours pushed off each site. r²SCAN relaxed every atom, from each ideal site, shaken and without symmetry. It took the PAW files As, Ga and Ca_sv, and our own optimiser moved the atoms. Any Bader charges are critic2's, on VASP's grid, and any moments are within the PAW spheres. The plane waves had a cutoff of 350 eV, with Gaussian smearing of 0.01 eV, and energies are taken to zero width. The k-mesh was 2×2×1, shifted off Γ. Each final structure was run with and without spin, unless it had closed shells and a gap of over 0.4 eV, and the lower state kept. HSE06 and PBEsol repeated the main sites as single points on r²SCAN's structures, at 350 and 350 eV. The structures were scaled by 1.002 for PBEsol, which brings the pure host to that functional's own volume. HSE06 began from r²SCAN's spin, at the one k-point (¼, ¼, ¼) and with a coarser grid for the orbitals, and its energies add r²SCAN's change from those to its own mesh and grid. There is no spin–orbit coupling, and no vibration or temperature. Neighbours are listed out to 3.00 Å, or to 1.22 times the nearest one's distance if that is more. The clean fault's and the perfect crystal's values are from smaller cells, with their own meshes and cutoffs. VASP's warning BRMIX is harmless where it comes from starting a charged cell with neutral atoms' densities.", "known_errors": "No segregation energy has been checked against a measurement. Wider or longer cells moved ten guests' energies by 0.003 eV (3%) on average, and at most by 0.019. A search with about three times the starts, and harder shakes, changed one of 32 cases drawn at random by over 0.01 eV: an interstitial H, by 0.08. None of those guests had a lone pair. Any checks and tests that are quoted were made in another program, our DFT code, on like cells. On 33 cases in semiconductors, the two programs' segregation energies differed on average by 0.005 eV (2%) in r²SCAN and 0.004 (2%) in HSE06, and at most by 0.04 of 1.5 eV.", "segregation_energy_on_the_site_nearest_the_fault's_middle_eV": {"r2SCAN": -0.11, "HSE06": -0.097, "PBEsol": -0.094}, "agreement": "The methods agree on the sign. They span 0.016, or 16% of their mean size.", "lowest_site_near_the_fault": {"height_ang": 5.34, "segregation_energy_eV": {"r2SCAN": -0.114, "HSE06": -0.101, "PBEsol": -0.097}}, "sites": [{"height_ang": -1.23, "segregation_energy_eV": {"r2SCAN": -0.11, "HSE06": -0.097, "PBEsol": -0.094}, "r2SCAN": {"without_the_guest": {"stacking": "cubic", "neighbours_ang": "4 As at 2.456"}, "neighbours_ang": "3 As at 2.735, 1 As at 2.763", "move_off_the_site_ang": 0.16, "bader_charge_e": 1.4, "gap_on_a_mesh_that_misses_the_band_edges_eV": 1.59}}, {"height_ang": 2.05, "segregation_energy_eV": {"r2SCAN": -0.069, "HSE06": -0.061, "PBEsol": -0.065}, "r2SCAN": {"without_the_guest": {"stacking": "hexagonal", "neighbours_ang": "3 As at 2.458, 1 As at 2.470"}, "neighbours_ang": "3 As at 2.730, 1 As at 2.734", "move_off_the_site_ang": 0.06, "bader_charge_e": 1.4, "gap_on_a_mesh_that_misses_the_band_edges_eV": 1.62}}, {"height_ang": -4.52, "segregation_energy_eV": {"r2SCAN": -0.073}, "r2SCAN": {"without_the_guest": {"stacking": "hexagonal", "neighbours_ang": "3 As at 2.458, 1 As at 2.469"}, "neighbours_ang": "4 As at 2.731", "move_off_the_site_ang": 0.06, "bader_charge_e": 1.4, "gap_on_a_mesh_that_misses_the_band_edges_eV": 1.65}}, {"height_ang": 5.34, "segregation_energy_eV": {"r2SCAN": -0.114, "HSE06": -0.101, "PBEsol": -0.097}, "r2SCAN": {"without_the_guest": {"stacking": "cubic", "neighbours_ang": "4 As at 2.457"}, "neighbours_ang": "3 As at 2.736, 1 As at 2.762", "move_off_the_site_ang": 0.12, "bader_charge_e": 1.4, "gap_on_a_mesh_that_misses_the_band_edges_eV": 1.62}}, {"height_ang": 8.61, "segregation_energy_eV": {"r2SCAN": 0.002}, "r2SCAN": {"without_the_guest": {"stacking": "cubic", "neighbours_ang": "4 As at 2.456"}, "neighbours_ang": "4 As at 2.729", "move_off_the_site_ang": 0.03, "bader_charge_e": 1.4, "gap_on_a_mesh_that_misses_the_band_edges_eV": 1.66}}, {"height_ang": -11.07, "role": "the reference", "stands_at_eV": 0.0, "r2SCAN": {"without_the_guest": {"stacking": "cubic", "neighbours_ang": "4 As at 2.456"}, "neighbours_ang": "4 As at 2.729", "move_off_the_site_ang": 0.04, "bader_charge_e": 1.4, "gap_on_a_mesh_that_misses_the_band_edges_eV": 1.68}}], "clean_fault_r2SCAN": {"energy_mJ_per_m2": 49.5, "expansion_along_the_normal_ang": 0.04, "volume_for_each_site_ang3": 22.85}, "perfect_crystal_r2SCAN": {"space_group": "F-43m (216)", "unstrained_cell_to_which_the_indices_refer": {"a_ang": 5.672, "b_ang": 5.672, "c_ang": 5.672, "alpha": 90.0, "beta": 90.0, "gamma": 90.0}, "bulk_modulus_at_fixed_shape_and_sites_GPa": 74, "unstrained_gap_on_its_own_denser_mesh_eV": 0.98}, "structures_r2SCAN": {"about": "The atoms are those nearest the guest, in Å from it, with z along the fault's normal.", "cell_ang": [[12.032, -6.947, 0.0], [0.0, 13.893, 0.0], [0.0, 0.0, 22.962]], "at_a_height_of_-1.23_ang": ["Ca 0.000 0.000 0.000", "As -2.276 -1.306 -0.769", "As -0.005 2.625 -0.767", "As 2.274 -1.309 -0.772", "As -0.004 0.006 2.763", "As -0.003 0.005 -3.896", "Ga 2.066 -1.189 -3.167", "Ga -2.071 -1.189 -3.166", "Ga -0.003 2.393 -3.165", "Ga 2.059 -3.515 0.142", "Ga 4.076 -0.021 0.142", "Ga -2.069 -3.514 0.142", "Ga 2.010 3.552 0.142", "Ga -4.084 -0.022 0.143", "Ga -2.021 3.551 0.142", "Ga -0.005 -2.296 3.483", "Ga 1.990 1.158 3.481", "Ga -1.998 1.157 3.482"], "at_the_reference": ["Ca 0.000 0.000 0.000", "As 0.006 -2.557 -0.951", "As -2.211 1.282 -0.953", "As 0.007 0.002 2.729", "As 2.217 1.279 -0.949", "Ga -2.012 -1.162 3.316", "Ga 0.005 2.333 3.316", "Ga 2.025 -1.163 3.316", "Ga -1.999 -3.533 -0.059", "Ga -4.061 0.036 -0.058", "Ga -2.057 3.507 -0.058", "Ga 2.010 -3.535 -0.058", "Ga 2.065 3.505 -0.059", "Ga 4.069 0.036 -0.059", "Ga 0.005 -2.377 -3.347", "Ga -2.055 1.192 -3.349", "Ga 2.065 1.191 -3.346"]}, "run_times": ["r²SCAN relaxation of the perfect crystal, in VASP (2 atoms): 119 s on 16 vCPUs (AMD EPYC).", "r²SCAN relaxation of a fault, with single points of it and of the perfect crystal, in VASP, 2 runs (14 to 32 atoms): 444 to 1,032 s each on 32 vCPUs (AMD EPYC).", "a search of a guest's sites and forms on the learned potential PET-MAD (168 atoms): 135 s on 16 vCPUs (AMD EPYC).", "r²SCAN runs of the wide cell without a guest, in VASP, 2 runs (168 atoms): 340 to 2,397 s each on 32 vCPUs (AMD EPYC, Intel Xeon).", "r²SCAN relaxation and single point of a guest at one site, in VASP, 6 runs (168 atoms): 1,134 to 2,572 s each on 32 vCPUs (AMD EPYC, Intel Xeon).", "HSE06 single points on r²SCAN's structures, in VASP, 4 runs (168 atoms): 1,574 to 2,240 s each on 32 vCPUs (AMD EPYC).", "PBEsol search for the perfect crystal's volume, in VASP (2 atoms): 22 s on 16 vCPUs (Intel Xeon).", "PBEsol single points on r²SCAN's structures, in VASP, 4 runs (168 atoms): 187 to 271 s each on 32 vCPUs (AMD EPYC)."]}